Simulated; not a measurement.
{"series": "Paramagnetic Ni on a cation's site, where that cation's formal charge and the defect's charge add to +5, with S = 1/2", "what_changes": "the host or the site, and with them perhaps the atom that holds the spin", "about": "These values are gathered from the members' own records, and the series may have further members that aren't given here. A pair of members is compared in the methods that have both. The methods disagree on it if two put it in opposite orders, each by more than any stated margin, and it's otherwise too close to tell if one is within that margin. Signs are counted likewise. A percentage is null where the mean size is within the margin. Agreement between methods doesn't show that they're right.", "quantities": [{"quantity": "the isotropic hyperfine coupling of ⁶¹Ni, in MHz", "methods_and_checks": ["These are calculated by DFT in VASP, in HSE06, a dielectric-dependent PBE0, r²SCAN and PBEsol, all at HSE06's static structure, with no spin–orbit coupling. Even in the hybrids, a small isotropic part can be off by tens of per cent or more for that reason, as each record's tests on radicals show. Each cell has one k-point. For the same spin density a coupling goes as 1/S. Against measured couplings, HSE06's median error in size was 7% for nuclei other than transition-metal guests' own, which passed our check, and 39% for those, which missed it: d³ and d⁵ ions were too small, and the d⁷ and d⁸ ions of Co, Ni and Cu too large."], "members": [{"member": "Ni_Hf(+1) in monoclinic HfO₂", "note": "another state is close; the PAW file's error in its metal's a is large; perhaps not the lowest state", "HSE06": 17.1, "DD-PBE0": 16.3, "r²SCAN": 16.3, "PBEsol": 12.2}, {"member": "Ni_Sn(+1) in rutile SnO₂", "HSE06": 14.7, "DD-PBE0": 14.4, "r²SCAN": 13.6, "PBEsol": 9.3}, {"member": "Ni_Ti(+1) in anatase TiO₂", "note": "perhaps not the lowest state", "HSE06": 18.3, "DD-PBE0": 17.0, "r²SCAN": 18.8, "PBEsol": 17.1}, {"member": "Ni_Ti(+1) in rutile TiO₂", "note": "another state is close; never the lowest charge", "HSE06": 18.2, "DD-PBE0": 16.2, "r²SCAN": 17.7, "PBEsol": 11.8}, {"member": "Ni_Zr(+1) in monoclinic ZrO₂", "note": "a small coupling of Zr is rough; the PAW file's error in its metal's a is large; perhaps not the lowest state", "HSE06": 18.2, "DD-PBE0": 17.2, "r²SCAN": 17.6, "PBEsol": 14.1}], "agreement": {"margin": 1.0, "all methods": {"on_each_member's_sign": {"agree": 5, "disagree": 0}, "on_each_pair's_order": {"agree": 4, "disagree": 0, "too_close_to_tell": 6}}, "DD-PBE0 against HSE06": {"on_each_member's_sign": {"agree": 5, "disagree": 0}, "on_each_pair's_order": {"agree": 4, "disagree": 0, "too_close_to_tell": 6}, "mean_difference": -1.08, "mean_absolute_difference_as_percent_of_the_mean_size": 6.2, "mean_absolute_difference_in_changes_between_members_as_percent_of_their_mean_size": 47.0}, "r²SCAN against HSE06": {"on_each_member's_sign": {"agree": 5, "disagree": 0}, "on_each_pair's_order": {"agree": 7, "disagree": 0, "too_close_to_tell": 3}, "mean_difference": -0.5, "mean_absolute_difference_as_percent_of_the_mean_size": 4.0, "mean_absolute_difference_in_changes_between_members_as_percent_of_their_mean_size": 42.2}, "PBEsol against HSE06": {"on_each_member's_sign": {"agree": 5, "disagree": 0}, "on_each_pair's_order": {"agree": 6, "disagree": 0, "too_close_to_tell": 4}, "mean_difference": -4.4, "mean_absolute_difference_as_percent_of_the_mean_size": 25.4, "mean_absolute_difference_in_changes_between_members_as_percent_of_their_mean_size": 141.0}}}, {"quantity": "the net spin in the space that is nearer to the guest than to any other atom, in electrons", "methods_and_checks": ["These are calculated by DFT in VASP, in HSE06, a dielectric-dependent PBE0, r²SCAN and PBEsol, all at HSE06's static structure, with no spin–orbit coupling. Even in the hybrids, a small isotropic part can be off by tens of per cent or more for that reason, as each record's tests on radicals show. Each cell has one k-point. For the same spin density a coupling goes as 1/S. Against measured couplings, HSE06's median error in size was 7% for nuclei other than transition-metal guests' own, which passed our check, and 39% for those, which missed it: d³ and d⁵ ions were too small, and the d⁷ and d⁸ ions of Co, Ni and Cu too large."], "members": [{"member": "Ni_Hf(+1) in monoclinic HfO₂", "note": "another state is close; the PAW file's error in its metal's a is large; perhaps not the lowest state", "HSE06": -0.048, "DD-PBE0": -0.036, "r²SCAN": -0.009, "PBEsol": 0.008}, {"member": "Ni_Sn(+1) in rutile SnO₂", "HSE06": -0.024, "DD-PBE0": -0.02, "r²SCAN": -0.012, "PBEsol": 0.005}, {"member": "Ni_Ti(+1) in anatase TiO₂", "note": "perhaps not the lowest state", "HSE06": -0.022, "DD-PBE0": -0.001, "r²SCAN": 0.019, "PBEsol": 0.08}, {"member": "Ni_Ti(+1) in rutile TiO₂", "note": "another state is close; never the lowest charge", "HSE06": -0.025, "DD-PBE0": 0.005, "r²SCAN": 0.018, "PBEsol": 0.053}, {"member": "Ni_Zr(+1) in monoclinic ZrO₂", "note": "a small coupling of Zr is rough; the PAW file's error in its metal's a is large; perhaps not the lowest state", "HSE06": -0.051, "DD-PBE0": -0.034, "r²SCAN": -0.005, "PBEsol": 0.025}], "agreement": {"margin": 0.02, "all methods": {"on_each_member's_sign": {"agree": 0, "disagree": 3, "too_close_to_tell": 2}, "on_each_pair's_order": {"agree": 4, "disagree": 0, "too_close_to_tell": 6}}, "DD-PBE0 against HSE06": {"on_each_member's_sign": {"agree": 2, "disagree": 0, "too_close_to_tell": 3}, "on_each_pair's_order": {"agree": 4, "disagree": 0, "too_close_to_tell": 6}, "mean_difference": 0.0168, "mean_absolute_difference_as_percent_of_the_mean_size": 49.4, "mean_absolute_difference_in_changes_between_members_as_percent_of_their_mean_size": null}, "r²SCAN against HSE06": {"on_each_member's_sign": {"agree": 0, "disagree": 0, "too_close_to_tell": 5}, "on_each_pair's_order": {"agree": 4, "disagree": 0, "too_close_to_tell": 6}, "mean_difference": 0.0362, "mean_absolute_difference_as_percent_of_the_mean_size": 106.5, "mean_absolute_difference_in_changes_between_members_as_percent_of_their_mean_size": null}, "PBEsol against HSE06": {"on_each_member's_sign": {"agree": 0, "disagree": 3, "too_close_to_tell": 2}, "on_each_pair's_order": {"agree": 4, "disagree": 0, "too_close_to_tell": 6}, "mean_difference": 0.0682, "mean_absolute_difference_as_percent_of_the_mean_size": 200.6, "mean_absolute_difference_in_changes_between_members_as_percent_of_their_mean_size": null}}}]}